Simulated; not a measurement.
{"material": "Fd-3m ZrW₂(110) on Fd-3m Ca₂Nb₂O₇(110)", "family": "metals on semiconductors and insulators", "design": {"substrate": "Ca2Nb2O7", "film": "ZrW2", "fit": 1}, "method": "One abrupt interface between two stoichiometric slabs in vacuum, at 0 K, with the film strained to the substrate. Indices are on the axes of each space group's standard setting. Each crystal was relaxed beforehand in r²SCAN+rVV10 in VASP. The learned potential PET-MAD ranked its faces and endings, and with D3 chose the arrangement, and but for magnetic metals and some other magnets set the film's thinning and inner displacements and each slab's far face, which DFT holds as they are. r²SCAN+rVV10 in our DFT code (PAW, 480 eV, dipole correction) relaxed up to 6 Å on each side of the interface, and the same atoms of each slab alone, for up to three pairs of endings. The values are those of the pair with the highest work of separation less the cost of its two cuts, which is the potential's less what the bare slabs gain in DFT. Band edges are those of the unstrained bulk crystals in HSE06, plus any spin–orbit shift from r²SCAN in VASP, lined up by the atoms' potentials in each slab's middle, and followed to the interface along any field there.", "check_against_measurements": {"summary": "The barriers were compared with published measurements on 249 pairs, whatever face was measured and with a pair's two barriers related by its measured gap, and were 0.45 eV off for electrons and 0.53 for holes (root mean square), with the largest misses on wide gaps. Their differences between two substrates under one metal beat predicting none, though for electrons only narrowly without the gaps of over 5 eV, but those between two metals on one substrate didn't: they were 0.44 eV off against 0.38, though 70% of those measured at 0.2 eV or more had the right sign. The works were compared with those of 62 pairs, mostly from liquid drops on ceramics or glass and then raised by 28% (the median by which the solid metals' calculated surface energies exceed their liquids' measured surface tensions), and were 0.76 J/m² too high on average, most of all on nitrides, SiC and diamond, and their differences were worse than predicting none (1.04 against 0.54 J/m²). The dipole is unchecked. Where two metals' barriers were calculated to differ by 0.65 eV or more, the measured difference was typically a third of that, so a ranking of metals is the calculation's, and may not hold in real contacts. The 25 electron barriers that were calculated at 0.6 eV or less, with 1.5 eV or more for holes, were 0.5 eV too low on average. About a fifth of the library was added after this comparison: most of its magnets, ordered alloys and semimetals, every crystal of over 24 atoms, and those with Pr, Nd or a noble gas. Eleven electron barriers with those metals, seven of them Cr's, were then 0.77 eV off, or 0.43 without Cr on BN, which was 2.2 eV too low. Three more were stopped unfinished.", "properties": {"electron barrier": {"bar": "missed, with an error in a change of substrate of 0.63 eV, against a bar of 0.40 and 1.31 for predicting no change", "least_change_taken_as_resolved": "0.65 eV"}, "hole barrier": {"bar": "missed, with an error in a change of substrate of 0.80 eV, against a bar of 0.40 and 1.71 for predicting no change", "least_change_taken_as_resolved": "0.8 eV"}}, "failed": {"a barrier's change between two metals on one substrate": "an error of 0.44 eV, against a bar of 0.40 and 0.38 for predicting no change", "work of separation": "an error in a change of 1.04 J/m², against a bar of 0.45 and 0.54 for predicting no change"}}, "known_limit": "Against measurements of liquid metals on crystals with a gap, this method's works of separation did worse than predicting no change. They are those of ideal, clean faces, and can be many times the measured ones, above all on diamond, SiC and nitrides. Our DFT code often warns that a k-mesh, which is shifted off Γ, lacks the crystal's symmetry. For 107 bulk crystals with that warning, the HSE06 gaps were within 0.1 eV of VASP's. Its effect on the slabs is untested.", "warnings": ["Nothing tests how far the two crystals would react in time, or whether this interface could be grown. Other faces, endings or oxygen contents can give very different values."], "caution": "Some of these results are doubtful; see the notes after them.", "substrate": {"formula": "Ca2Nb2O7", "space_group": "Fd-3m", "lattice_lengths_A": [10.415, 10.415, 10.415], "face": "(110)", "cells_in_the_ending": 1, "outer_planes_before_relaxing": "O₂, CaNb at 0.4 Å, O₂ at 0.8 Å, Ca₂Nb₂O₆ at 2.3 Å (the cut goes through a plane of O₄, and leaves it partly filled, with O₂)", "on_the_relaxed_bare_face": "each element's outermost atom lies at a depth of 0.0 Å for O, 0.5 Å for Nb and 0.5 Å for Ca", "hse06_gap_eV": 2.93, "r2scan_rvv10_gap_without_spin_orbit_coupling_eV": 2.0, "spin_orbit_coupling_included": true, "bare_ionisation_energy_eV": 6.06, "bare_electron_affinity_eV": 3.14}, "film": {"formula": "ZrW2", "space_group": "Fd-3m", "lattice_lengths_A": [7.607, 7.607, 7.607], "face": "(110)", "cells_in_the_ending": 1, "outer_planes_before_relaxing": "W, Zr₂W₂ at 1.3 Å, W₂ at 2.7 Å (the cut goes through a plane of W₂, and leaves it partly filled, with W)", "on_the_relaxed_bare_face": "each element's outermost atom lies at a depth of 0.0 Å for W and 1.1 Å for Zr", "note": "The lattice lengths are the unstrained crystal's, and the bare levels the strained film's.", "bare_work_function_eV": 4.15}, "fit": "2 cells of ZrW₂(110) on 1 of Ca₂Nb₂O₇(110), with [001] along [1-10], in 76.7 Å² and 170 atoms; the film is strained by −3.2% and −3.2% in the plane and +2.4% along its normal", "values": {"electron_barrier_eV": 0.38, "hole_barrier_eV": 2.54, "work_of_separation_J_per_m2": 1.9, "shortest_distance_across_A": 1.86, "interface_dipole_eV": 0.63}, "standard_errors": {}, "definitions": {"electron_barrier_eV": "The substrate's conduction edge less the Fermi level.", "hole_barrier_eV": "The Fermi level less the substrate's valence edge.", "work_of_separation_J_per_m2": "The energy to part the interface into two relaxed slabs, with the film still strained.", "shortest_distance_across_A": "The shortest distance between an atom of the substrate and one of the film.", "interface_dipole_eV": "How far joining raises the film's levels against the substrate's, from where a common vacuum level puts them."}, "search": ["the learned potential PET-MAD, with D3's dispersion, relaxed 30 placings of 3 pairs of endings, and has a work of separation of 1.94 J/m² for this one", "Ca₂Nb₂O₇ ends, before relaxing and in one cell of its face, in O₂, CaNb at 0.4 Å, O₂ at 0.8 Å, Ca₂Nb₂O₆ at 2.3 Å (the cut goes through a plane of O₄, and leaves it partly filled, with O₂)", "ZrW₂ ends, before relaxing and in one cell of its face, in W, Zr₂W₂ at 1.3 Å, W₂ at 2.7 Å (the cut goes through a plane of W₂, and leaves it partly filled, with W)"], "other_endings": ["in the same DFT with ZrW₂ ending in Zr₂W₂, W₂ at 1.3 Å, Zr₂W₂ at 2.7 Å, which ranks 0.15 J/m² behind: electron barrier 0.37 eV, hole barrier 2.56 eV, dipole +0.78 eV and work of separation 1.70 J/m², with a bare work function of 4.29 eV for ZrW₂ and W–O nearest across (its joined cell's furthest atom, of O, moved 1.07 Å)", "in the same DFT with ZrW₂ ending in W₂, Zr₂W₂ at 1.3 Å, W₂ at 2.7 Å, which ranks 0.38 J/m² behind: electron barrier 0.35 eV, hole barrier 2.58 eV, dipole +0.20 eV and work of separation 1.49 J/m², with a bare work function of 3.68 eV for ZrW₂ and W–O nearest across (its joined cell's furthest atom, of O, moved 0.57 Å)"], "bonding": "shortest distance across 1.86 Å (W–O, the film's atom first); contacts within 1.17 times their covalent radii and 0.7 Å of both atoms' shortest: W–O 7.8 per nm² at 1.86–2.16 Å, Zr–O 6.5 per nm² at 2.17–2.44 Å, W–Nb 2.6 per nm² at 2.67–2.86 Å, Zr–Nb 2.6 per nm² at 2.91–3.00 Å", "structure": {"cell_A": [[7.365, 0.0, 0.0], [0.0, 10.415, 0.0], [0.0, 0.0, 46.08]], "symbols": "O O Ca Nb O O Ca Ca Nb Nb O O O O O O O O O O Ca Ca Nb Nb O O O O Ca Ca Nb Nb O O O O O O O O O O Ca Ca Nb Nb O O O O Ca Ca Nb Nb O O O O O O O O O O Ca Ca Nb Nb O O O O Ca Ca Nb Nb O O O O O O O O O O Ca Ca Nb Nb O O O O Ca Ca Nb Nb O O O O O O O O Ca Nb O O W Zr Zr W W W W Zr Zr W W W W Zr Zr W W W W Zr Zr W W W W Zr Zr W W W W Zr Zr W W W W Zr Zr W W W W Zr Zr W W W W Zr Zr W W W W Zr Zr W W W", "substrate_atoms": 110, "positions_from_the_learned_potential_A": [[5.86, 2.87, 6.75], [1.49, 2.87, 6.74], [3.67, 4.01, 7.3], [7.36, 3.79, 7.24], [1.39, 5.42, 7.51], [5.99, 5.42, 7.51], [1.87, 1.32, 8.95], [5.48, 1.32, 8.95], [1.74, 6.42, 9.07], [5.61, 6.42, 9.07], [3.68, 2.78, 9.02], [7.36, 0.31, 9.22], [0.0, 7.29, 8.97], [3.68, 6.15, 8.7], [0.0, 3.28, 9.05], [3.68, 10.12, 9.01], [1.47, 5.23, 10.46], [2.25, 7.93, 10.22], [5.12, 7.93, 10.23], [5.89, 5.23, 10.46], [0.0, 9.17, 10.76], [3.68, 3.81, 10.98], [7.36, 3.81, 10.94], [3.68, 9.24, 10.6], [5.9, 2.68, 11.25], [5.1, 0.07, 11.28], [2.26, 0.07, 11.28], [1.46, 2.67, 11.26], [5.52, 6.51, 12.69], [1.84, 6.51, 12.69], [5.52, 1.3, 12.69], [1.84, 1.3, 12.69], [0.0, 7.81, 12.69], [3.68, 5.21, 12.69], [3.68, 2.01, 12.69], [0.0, 0.6, 12.69], [3.68, 8.41, 12.69], [0.0, 4.61, 12.69], [5.1, 0.0, 14.11], [5.94, 2.6, 14.11], [1.42, 2.6, 14.11], [2.26, 0.0, 14.11], [3.68, 3.91, 14.53], [0.0, 9.11, 14.53], [3.68, 9.11, 14.53], [0.0, 3.91, 14.53], [2.26, 7.81, 14.95], [1.42, 5.21, 14.95], [5.94, 5.21, 14.95], [5.1, 7.81, 14.95], [1.84, 1.3, 16.37], [5.52, 1.3, 16.37], [1.84, 6.51, 16.37], [5.52, 6.51, 16.37], [3.68, 2.6, 16.37], [0.0, 0.0, 16.37], [0.0, 7.22, 16.37], [3.68, 5.8, 16.37], [0.0, 3.2, 16.37], [3.68, 9.82, 16.37], [1.42, 5.21, 17.79], [2.26, 7.81, 17.79], [5.1, 7.81, 17.79], [5.94, 5.21, 17.79], [0.0, 9.11, 18.21], [3.68, 3.91, 18.21], [0.0, 3.91, 18.21], [3.68, 9.11, 18.21], [5.94, 2.6, 18.63], [5.1, 0.0, 18.63], [2.26, 0.0, 18.63], [1.42, 2.6, 18.63], [5.57, 6.45, 19.93], [1.82, 6.47, 19.85], [5.63, 1.3, 20.02], [1.88, 1.34, 20.02], [0.01, 7.77, 20.06], [3.67, 5.24, 19.99], [3.69, 1.98, 20.03], [0.02, 0.54, 20.05], [3.64, 8.37, 20.2], [0.05, 4.65, 20.08], [5.07, 10.4, 21.47], [5.99, 2.65, 21.34], [1.4, 2.63, 21.43], [2.24, 10.35, 21.48], [3.91, 3.79, 21.62], [7.31, 9.03, 21.93], [3.68, 9.18, 21.92], [0.12, 4.0, 21.99], [2.33, 8.03, 22.92], [1.41, 5.2, 22.74], [5.84, 5.2, 22.29], [5.12, 7.91, 22.53], [1.79, 0.89, 23.53], [5.67, 1.39, 23.31], [1.86, 6.71, 24.18], [5.55, 6.52, 23.67], [3.64, 2.35, 23.28], [7.25, 10.38, 23.55], [7.3, 7.06, 24.02], [3.64, 5.68, 23.92], [7.15, 3.2, 23.67], [3.85, 10.09, 24.06], [0.95, 4.99, 25.53], [5.6, 4.66, 25.69], [2.62, 3.7, 24.43], [7.18, 3.34, 25.74], [5.64, 1.83, 25.79], [1.28, 2.05, 25.36], [4.0, 5.89, 39.34], [6.68, 5.89, 38.14], [4.82, 8.49, 38.12], [2.08, 4.57, 38.28], [2.08, 7.21, 38.29], [0.3, 3.28, 36.94], [3.94, 5.89, 36.82], [3.01, 8.49, 35.5], [1.18, 5.89, 35.5], [5.81, 7.2, 35.49], [5.81, 4.58, 35.48], [3.94, 5.89, 34.12], [0.27, 3.28, 34.1], [6.71, 5.89, 32.74], [4.87, 3.28, 32.74], [2.1, 4.59, 32.74], [2.1, 7.19, 32.74], [0.26, 3.28, 31.35], [3.94, 5.89, 31.37], [3.01, 3.27, 30.0], [1.18, 5.89, 29.99], [5.82, 7.2, 29.97], [5.79, 4.58, 29.98], [3.95, 5.91, 28.69], [0.25, 3.27, 28.58], [6.73, 5.91, 27.21], [4.74, 3.27, 27.3], [2.03, 4.64, 27.3], [2.15, 7.3, 27.23], [4.06, 6.03, 26.0], [4.0, 0.68, 39.34], [6.68, 0.68, 38.14], [4.82, 3.28, 38.12], [2.08, 9.77, 38.28], [2.08, 2.0, 38.29], [0.3, 8.49, 36.94], [3.94, 0.68, 36.82], [3.01, 3.28, 35.5], [1.18, 0.68, 35.5], [5.81, 1.99, 35.49], [5.81, 9.78, 35.48], [3.94, 0.68, 34.12], [0.27, 8.49, 34.1], [6.71, 0.68, 32.74], [4.87, 8.49, 32.74], [2.1, 9.79, 32.74], [2.1, 1.98, 32.74], [0.28, 8.49, 31.36], [3.94, 0.68, 31.37], [3.04, 8.5, 29.98], [1.19, 0.68, 29.97], [5.78, 1.98, 29.97], [5.82, 9.78, 29.98], [3.96, 0.66, 28.64], [0.31, 8.48, 28.55], [6.71, 0.66, 27.31], [4.9, 8.5, 27.23], [2.19, 9.8, 27.28], [2.1, 1.98, 27.15], [4.13, 0.43, 25.74]], "relaxed_positions_A": [[5.86, 2.87, 6.75], [1.49, 2.87, 6.74], [3.67, 4.01, 7.3], [7.36, 3.79, 7.24], [1.39, 5.42, 7.51], [5.99, 5.42, 7.51], [1.87, 1.32, 8.95], [5.48, 1.32, 8.95], [1.74, 6.42, 9.07], [5.61, 6.42, 9.07], [3.68, 2.78, 9.02], [7.36, 0.31, 9.22], [0.0, 7.29, 8.97], [3.68, 6.15, 8.7], [0.0, 3.28, 9.05], [3.68, 10.12, 9.01], [1.47, 5.23, 10.46], [2.25, 7.93, 10.22], [5.12, 7.93, 10.23], [5.89, 5.23, 10.46], [0.0, 9.17, 10.76], [3.68, 3.81, 10.98], [7.36, 3.81, 10.94], [3.68, 9.24, 10.6], [5.9, 2.68, 11.25], [5.1, 0.07, 11.28], [2.26, 0.07, 11.28], [1.46, 2.67, 11.26], [5.52, 6.51, 12.69], [1.84, 6.51, 12.69], [5.52, 1.3, 12.69], [1.84, 1.3, 12.69], [0.0, 7.81, 12.69], [3.68, 5.21, 12.69], [3.68, 2.01, 12.69], [0.0, 0.6, 12.69], [3.68, 8.41, 12.69], [0.0, 4.61, 12.69], [5.1, 0.0, 14.11], [5.94, 2.6, 14.11], [1.42, 2.6, 14.11], [2.26, 0.0, 14.11], [3.68, 3.91, 14.53], [0.0, 9.11, 14.53], [3.68, 9.11, 14.53], [0.0, 3.91, 14.53], [2.26, 7.81, 14.95], [1.42, 5.21, 14.95], [5.94, 5.21, 14.95], [5.1, 7.81, 14.95], [1.84, 1.3, 16.37], [5.52, 1.3, 16.37], [1.84, 6.51, 16.37], [5.52, 6.51, 16.37], [3.68, 2.6, 16.37], [0.0, 0.0, 16.37], [0.0, 7.22, 16.37], [3.68, 5.8, 16.37], [0.0, 3.2, 16.37], [3.68, 9.82, 16.37], [1.42, 5.21, 17.79], [2.26, 7.81, 17.79], [5.1, 7.81, 17.79], [5.94, 5.21, 17.79], [0.0, 9.11, 18.21], [3.68, 3.91, 18.21], [0.0, 3.91, 18.21], [3.68, 9.11, 18.21], [5.94, 2.6, 18.63], [5.1, 0.0, 18.63], [2.26, 0.0, 18.63], [1.42, 2.6, 18.63], [5.58, 6.54, 19.96], [1.82, 6.45, 20.0], [5.64, 1.29, 20.07], [1.9, 1.35, 20.05], [0.04, 7.83, 20.1], [3.73, 5.3, 19.9], [3.71, 2.02, 19.99], [0.03, 0.54, 20.03], [3.63, 8.41, 20.23], [-0.02, 4.71, 20.01], [5.09, 10.48, 21.53], [6.03, 2.68, 21.33], [1.39, 2.61, 21.41], [2.31, 10.44, 21.48], [3.93, 3.83, 21.5], [7.38, 9.13, 22.01], [3.69, 9.18, 22.0], [0.15, 4.1, 21.94], [2.37, 8.33, 23.12], [1.62, 5.18, 22.24], [5.87, 5.28, 22.36], [5.17, 7.97, 22.56], [1.92, 1.14, 23.52], [5.75, 1.56, 23.37], [1.86, 7.16, 24.69], [5.63, 6.6, 23.76], [3.75, 2.65, 23.32], [7.38, 10.61, 23.53], [7.31, 7.3, 24.12], [3.61, 6.2, 24.2], [7.33, 3.42, 23.68], [3.96, 10.4, 24.16], [1.1, 5.35, 25.52], [5.77, 4.98, 25.56], [2.6, 4.13, 24.21], [7.36, 3.61, 25.78], [5.81, 2.11, 25.83], [1.52, 2.43, 25.33], [4.13, 6.2, 39.45], [6.81, 6.2, 38.25], [4.95, 8.8, 38.23], [2.2, 4.88, 38.39], [2.21, 7.52, 38.4], [0.42, 3.59, 37.05], [4.07, 6.2, 36.94], [3.13, 8.8, 35.61], [1.31, 6.2, 35.62], [5.94, 7.51, 35.6], [5.94, 4.88, 35.6], [4.07, 6.2, 34.23], [0.4, 3.59, 34.22], [6.83, 6.2, 32.85], [4.99, 3.59, 32.85], [2.23, 4.89, 32.85], [2.23, 7.5, 32.85], [0.38, 3.6, 31.44], [4.08, 6.19, 31.47], [3.12, 3.59, 30.05], [1.3, 6.19, 30.06], [5.93, 7.5, 30.06], [5.92, 4.9, 30.06], [4.07, 6.21, 28.74], [0.36, 3.59, 28.62], [6.91, 6.23, 27.19], [4.86, 3.56, 27.28], [2.19, 4.96, 27.35], [2.21, 7.65, 27.29], [4.25, 6.26, 26.17], [4.13, 0.99, 39.45], [6.81, 0.99, 38.25], [4.95, 3.59, 38.23], [2.2, 10.08, 38.39], [2.21, 2.31, 38.4], [0.42, 8.8, 37.05], [4.07, 0.99, 36.94], [3.13, 3.59, 35.61], [1.31, 0.99, 35.62], [5.94, 2.3, 35.6], [5.94, 10.09, 35.6], [4.07, 0.99, 34.23], [0.4, 8.8, 34.22], [6.83, 0.99, 32.85], [4.99, 8.8, 32.85], [2.23, 10.1, 32.85], [2.23, 2.29, 32.85], [0.39, 8.8, 31.48], [4.08, 1.0, 31.48], [3.14, 8.81, 30.09], [1.32, 1.0, 30.08], [5.91, 2.3, 30.05], [5.94, 10.11, 30.09], [4.08, 0.99, 28.73], [0.39, 8.8, 28.67], [6.8, 0.97, 27.39], [5.0, 8.84, 27.36], [2.32, 10.14, 27.38], [2.24, 2.29, 27.15], [4.21, 0.77, 25.83]], "largest_force_eV_per_A": 0.077}, "notes_on_the_results": {"warnings": ["Ca₂Nb₂O₇'s bare levels, and so the dipole, are those of its partly filled plane, and may be far from a real surface's. So may the line-up, where the crystals hardly bond.", "The joined cell has rearranged, moving an atom of Ca in Ca₂Nb₂O₇ by 1.8 Å, and another search could end elsewhere."]}, "run_times": ["structure search with the learned potential PET-MAD and D3 (170 atoms): 514 s on 16 vCPUs (AMD EPYC).", "r²SCAN+rVV10 potentials and edges of a bulk crystal in our DFT code (22 atoms): 12 s on 16 vCPUs (AMD EPYC).", "HSE06 band edges of a bulk crystal in our DFT code (22 atoms): 11 s on 60 vCPUs (AMD EPYC).", "r²SCAN+rVV10 relaxation of a slab in our DFT code, 7 runs (60 to 170 atoms): 52 to 1,709 s each on 16 vCPUs (AMD EPYC, Intel Xeon).", "r²SCAN+rVV10 single point of a slab in our DFT code, 3 runs (170 atoms): 214 to 330 s each on 60 vCPUs (Intel Xeon).", "r²SCAN+rVV10 single point of a slab in our DFT code, 4 runs (60 to 110 atoms): 39 to 138 s each on 16 vCPUs (AMD EPYC, Intel Xeon)."]}